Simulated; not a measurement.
{"reaction": "Mo(MeCp)(CO)2(NO) + Si(OH)4 → Mo(OSi(OH)3)(CO)2(NO) + MeCpH", "site": "Si(OH)4 stands for a silanol, in a model with no Si–H. The surface is silica.", "what": "Exchange. It breaks Mo–C and H–O, and makes Mo–O and H–C.", "abbreviations": {"MeCpH": "1-methylcyclopentadiene, C6H8", "MeCp": "methylcyclopentadienyl, C6H7"}, "about": "In area-selective deposition, unwanted growth often starts at a few sites or flaws of the surface that should stay bare. This is one first reaction at such a site, of a precursor, a fragment of one, an inhibitor, a co-reactant or a by-product. The second reactant is a small molecule that stands for one site of a surface, and its other groups only cap the bonds that would go on into the solid. It's free in the gas, so it lacks the solid's stiffness, crowding and neighbouring sites, and a cap that bends round and binds can set a value or a trend. Each molecule is taken as a monomer, though some dimerise, as many of Al's do. The entropies and rates are those of two free molecules, so they don't give a chance of sticking to a surface. The reaction was listed by rule, so the same pair may react faster in another way, and its molecules may never have been made. A complex may be held by a cap, and needn't be the lowest. Formulas show which atoms were joined at the start, and no multiple bonds.", "method": {"program": "PySCF 2.15.1, in Gaussian basis sets with density fitting. Elements beyond Kr have scalar-relativistic core potentials, and lighter ones no relativity.", "search": "The learned potential OrbMol-v2 searched each molecule's shapes, conformers and spins. It sought the path from random guesses with the bonds half made, and by drawing the free molecules together, and followed each saddle down on both sides. Isomers of one complex are taken to interconvert freely.", "structures": "The lowest few forms of each molecule and the lowest path's saddles were relaxed in ωB97X-D3(BJ), in def2-TZVP with def2-SVP on C and H. So were that path's intermediates, and the reactants' complex and the deepest one where the potential binds them by over 34 kJ/mol, in one whole spin. That functional also gave the harmonic vibrations (by finite differences), the dipoles, the Mayer bond orders and the Hirshfeld charges, whose free atoms are spherical, spin-restricted Hartree–Fock ones.", "energies": "Single points on those structures in def2-TZVPD, with no counterpoise correction. ωB97M-V is the main method, and each molecule has the spin that is lowest in it. Open shells are unrestricted, and so is a singlet saddle, pair's complex or molecule with a partly filled d shell, where ωB97X-D3(BJ) finds that lower. Those states were tested for stability only in that functional, from which the others start. The d⁰ molecules of Cr, Ru and Os were tested too, unless a doubt says otherwise, but are taken as open shells only where all four functionals prefer that by 8 kJ/mol or more, since exact exchange favours it. Other singlet molecules are restricted and untested. r²SCAN has no exact exchange, and usually puts barriers too low. Spin–orbit coupling is left out, but for the levels of free O, OH and halogen atoms, which are from separate first-order PBE0 runs in our DFT code.", "thermal_terms": "Ideal gases at 1 bar, of rigid rotors with unscaled harmonic vibrations, each in one conformer. The entropy of modes under about 100 cm⁻¹ is damped by Grimme's formula. All the methods share these terms.", "rates": "Transition-state theory from the free reactants over each saddle, with Eckart's tunnelling. That is in series with their meeting, as hard spheres 5 Å across, and with the products' parting, by detailed balance with such a meeting (or for a single product, with its falling apart at kT/h). They're forward rates, in the limit of high pressure, with any complex in a steady state. An error of 10 kJ/mol changes one eightfold at 300 °C. The shared entropies' error can be tenfold too, and isn't in the spread."}, "known_errors": ["Against measurements on small molecules, ωB97M-V missed three of our five marks. Its reaction enthalpies are off by 7 kJ/mol on average (8%) in 27 cases with no transition metal, which passed, and by 20 (24%) in 14 with one, which missed. Its 16 rates of abstraction are off threefold on average, which passed. Its 12 other rates are off twentyfold, and their changes between like cases by 106%, which missed. The worst are its only two of transition metals: Ti(NMe2)4 with NH3 is ten million times too slow, for no known reason, and Fe(CO)4 with H2, which changes spin, 20,000 times too fast. Its 20 activation energies are off by 7 kJ/mol (42%), which missed. In that order CCSD(T), which lacks that Ti case, is off by 6%, 16%, elevenfold, eightfold and 21%. Four more cases have no calculated rate. Nearly all the rates are of silanes and germanes, and none is of Mo, W, Ru, Rh or Ir, nor of an exchange between centres, a silylation, an addition to an oxo or a transfer of O.", "In 47 random cases with a rate, most of them small, a separate search from other random starts gave one over ten times higher in 1 (2%), by 300,000 times, and over ten times lower in 2.", "DFT refines only the potential's lowest saddle for a stage, unless that fails. ", "No site's model was checked against a measurement on a surface. So a small difference between two sites may be chance."], "molecules": {"Mo(MeCp)(CO)2(NO)": {"spin": "singlet", "reacting_bonds": ["Mo–C 2.33 Å, order 0.40; summed over that group's 5 donor atoms, 1.75"], "charges_e": ["Mo +0.35"], "dipole_D": 3.97, "symmetry_number": 1}, "Si(OH)4": {"spin": "singlet", "reacting_bonds": ["H–O 0.96 Å, order 0.94"], "dipole_D": 0.01, "symmetry_number": 2}, "Mo(OSi(OH)3)(CO)2(NO)": {"spin": "singlet", "reacting_bonds": ["Mo–O 2.05 Å, order 0.55"], "charges_e": ["Mo +0.50"], "dipole_D": 3.66, "symmetry_number": 1}, "MeCpH": {"spin": "singlet", "reacting_bonds": ["H–C 1.11 Å, order 0.92"], "dipole_D": 0.74, "symmetry_number": 1}}, "reaction_enthalpy_at_298_K_kJ_mol": {"ωB97M-V": 112.8, "PW6B95-D3(BJ)": 110.0, "PBE0-D3(BJ)": 111.0, "r²SCAN-D4": 98.4, "range": "14.4 kJ/mol, 13% of their mean size", "signs": "agree"}, "of_which_zero_point_kJ_mol": -0.2, "reaction_entropy_at_298_K_J_mol_K": 8.3, "ωB97M-V_reaction_free_energy_at_1_bar_kJ_mol": {"100 °C": 109.9, "200 °C": 109.6, "300 °C": 109.4, "400 °C": 109.3}, "paths": [{"whole_spin": "singlet", "tries": 324, "path": "The lowest found. A lower one may exist.", "stages": [{"saddle_between": "the reactants' complex and the products' complex, by descents on the potential, whose saddle is like this one", "imaginary_mode_cm-1": "1424i", "enthalpy_over_the_free_reactants_at_298_K_kJ_mol": {"ωB97M-V": 108.3, "PW6B95-D3(BJ)": 108.1, "PBE0-D3(BJ)": 98.3, "r²SCAN-D4": 81.4, "range": "26.9 kJ/mol, 27% of their mean size", "signs": "agree"}, "of_which_zero_point_kJ_mol": -9.0, "entropy_at_298_K_J_mol_K": -199.8, "parting": ["Mo–C 2.62 Å, order 0.32; summed over that group's 5 donor atoms, 0.67", "H–O 1.23 Å, order 0.39"], "forming": ["Mo–O 2.21 Å, order 0.38", "H–C 1.41 Å, order 0.47"], "other_bonds_between_the_two": ["Mo–O 2.33 Å, order 0.29"], "charge_on_the_first_reactants_atoms_e": 0.05, "structure_Å": "Mo 0.00 0.00 0.00; C 3.44 -1.43 3.57; H 3.53 -2.28 4.26; H 4.27 -1.53 2.85; H 3.58 -0.52 4.17; C 2.10 -1.46 2.89; C 0.99 -0.68 3.19; H 0.95 0.08 3.98; C -0.12 -1.11 2.37; H -1.16 -0.82 2.51; C 0.33 -2.17 1.57; H -0.30 -2.84 0.98; C 1.75 -2.34 1.79; H 2.30 -3.25 1.55; C 0.10 1.22 -1.58; O 0.08 1.90 -2.50; C -0.67 -1.42 -1.21; O -1.07 -2.22 -1.93; N -1.67 0.53 0.23; O -2.77 0.90 0.40; O 1.27 1.54 1.21; H 1.20 1.25 2.13; Si 2.67 0.95 0.47; O 2.99 1.89 -0.81; H 3.46 2.72 -0.66; O 2.15 -0.51 -0.04; H 2.12 -1.42 0.78; O 3.94 0.99 1.48; H 3.95 0.39 2.24"}], "lowest_complexes_found": [{"what": "the reactants' complex", "enthalpy_over_the_free_reactants_at_298_K_kJ_mol": {"ωB97M-V": -29.9, "PW6B95-D3(BJ)": -26.8, "PBE0-D3(BJ)": -28.5, "r²SCAN-D4": -27.9, "range": "3.1 kJ/mol, 11% of their mean size", "signs": "agree"}, "entropy_at_298_K_J_mol_K": -170.8, "parting": ["Mo–C 2.32 Å, order 0.41; summed over that group's 5 donor atoms, 1.81", "H–O 0.96 Å, order 0.93"], "forming": ["Mo–O 4.30 Å, order 0.00", "H–C 3.94 Å, order 0.00"], "charge_on_the_first_reactants_atoms_e": 0.05}]}], "rates": {"°C": [100, 200, 300, 400], "log10_rate_constant_cm3_per_molecule_and_s": {"ωB97M-V": [-32.1, -28.8, -26.6, -25.0], "PW6B95-D3(BJ)": [-32.1, -28.8, -26.6, -25.0], "PBE0-D3(BJ)": [-30.7, -27.7, -25.7, -24.3], "r²SCAN-D4": [-28.3, -25.8, -24.2, -23.0], "range": [3.8, 3.0, 2.4, 2.0]}, "ωB97M-V_log10_chance_per_collision": [-22.5, -19.3, -17.1, -15.6], "ωB97M-V_limited_at_300_°C_by": "a saddle", "ωB97M-V_tunnelling_factor_at_the_highest_saddle": [1.0, 1.0, 1.0, 1.0]}, "doubts": ["Some of these results are doubtful; see the notes after them."], "notes_on_the_results": {"doubts": ["In the product the new group has bent back and binds the metal again (Mo–O 2.27 Å, order 0.24), which lowers its enthalpy and entropy. A surface may not allow that, unless it's by a neighbouring group of the site itself.", "The highest saddle is also held by another of the model's groups (Mo–O 2.33 Å, order 0.29). Unless that is a neighbouring group of the site itself, a surface may not offer it, so the saddle may lie too low.", "On the potential the singlet saddle's descent towards the reactants stops in a strained form, about 84 kJ/mol over them. The way between the two wasn't sought, so the barrier may be higher."]}, "run_times": ["search over shapes, conformers and spins, with the learned potential OrbMol-v2, 4 runs (9 to 20 atoms): 23 to 176 s each on 4 vCPUs (AMD EPYC, Intel Xeon).", "ωB97X-D3(BJ) relaxations and vibrations, and single points in four functionals, in PySCF, 2 runs (15 to 20 atoms): 6,483 to 8,819 s each on 16 vCPUs (AMD EPYC).", "ωB97X-D3(BJ) relaxations and vibrations, and single points in four functionals, in PySCF (9 atoms): 128 s on 8 vCPUs (AMD EPYC).", "ωB97X-D3(BJ) relaxations and vibrations, and single points in four functionals, in PySCF (14 atoms): 354 s on 4 vCPUs (AMD EPYC).", "search for a reaction's path, with the learned potential OrbMol-v2, 3 runs (29 atoms): 1,244 to 1,502 s each on 16 vCPUs (AMD EPYC, Intel Xeon).", "ωB97X-D3(BJ) saddle search and vibrations, and single points in four functionals, in PySCF (29 atoms): 3,996 s on 32 vCPUs (AMD EPYC).", "ωB97X-D3(BJ) relaxation of a complex, its vibrations, and single points in four functionals, in PySCF (29 atoms): 6,243 s on 32 vCPUs (AMD EPYC).", "search for forms with a further donor on the metal, with the learned potential OrbMol-v2 (15 atoms): 39 s on 8 vCPUs (AMD EPYC)."]}